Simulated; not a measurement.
{"material": "P-4m2 Si₃Ge(112) [diamond structure (110)] on P-43m Cu₃NbSe₄(110)", "family": "junctions of semiconductors and insulators", "design": {"substrate": "Cu3NbSe4", "film": "Si3Ge", "fit": 1}, "method": "One abrupt interface between two stoichiometric slabs in vacuum, at 0 K, with the film strained to the substrate. Indices are on the axes of each space group's standard setting. Each crystal was relaxed beforehand in r²SCAN+rVV10 in VASP. The learned potential PET-MAD ranked its faces and endings, and with D3 chose the arrangement, and but for magnetic metals and some other magnets set the film's thinning and inner displacements and each slab's far face, which DFT holds as they are. r²SCAN+rVV10 in our DFT code (PAW, 480 eV, dipole correction) relaxed up to 6 Å on each side of the interface, and the same atoms of each slab alone, for up to three pairs of endings. The values are those of the pair with the highest work of separation less the cost of its two cuts, which is the potential's less what the bare slabs gain in DFT. Band edges are those of the unstrained bulk crystals in HSE06, plus any spin–orbit shift from r²SCAN in VASP, lined up by the atoms' potentials in each slab's middle, and followed to the interface along any field there.", "check_against_measurements": {"summary": "The valence offsets were compared with published measurements on 103 pairs, whatever face was measured, and the conduction offsets on 40, many of them derived from measured gaps. They were 0.91 and 0.93 eV off (root mean square). Half of the valence offsets were within 0.38 eV, but 19 missed by over 1 eV, and the worst by 3.9 eV. Sorted afterwards, those with a face that is said to be made neutral by a partly filled plane, or with a warning of a field, did no better than predicting no change, and those with a gap of over 6 eV were about 1.2 eV off. The work and the dipole are unchecked. About a fifth of the library was added after this comparison: most of its magnets, ordered alloys and semimetals, every crystal of over 24 atoms, and those with Pr, Nd or a noble gas.", "properties": {"valence offset": {"bar": "missed, with a mean error in a change of 0.92 eV, against a bar of 0.35 and 1.76 for predicting no change", "least_change_taken_as_resolved": "0.95 eV"}, "conduction offset": {"bar": "missed, with a mean error in a change of 0.70 eV, against a bar of 0.35 and 1.42 for predicting no change", "least_change_taken_as_resolved": "0.95 eV"}}}, "warnings": ["Si₃Ge is a small ordered cell, which stands for a crystal whose mixed atoms are usually disordered. Its gap and band edges may differ from a random one's by a few tenths of an eV.", "Nothing tests how far the two crystals would react in time, or whether this interface could be grown. Other faces, endings or oxygen contents can give very different values."], "caution": "Some of these results are doubtful; see the notes after them.", "substrate": {"formula": "Cu3NbSe4", "space_group": "P-43m", "lattice_lengths_A": [5.622, 5.622, 5.622], "face": "(110)", "cells_in_the_ending": 1, "outer_planes_before_relaxing": "CuSe, CuNbSe₂ at 2.0 Å (the cut goes through a plane of Cu₂Se₂, and leaves it partly filled, with CuSe)", "on_the_relaxed_bare_face": "each element's outermost atom lies at a depth of 0.0 Å for Se, 0.4 Å for Cu and 2.0 Å for Nb", "hse06_gap_eV": 2.15, "r2scan_rvv10_gap_without_spin_orbit_coupling_eV": 1.51, "spin_orbit_coupling_included": true, "bare_ionisation_energy_eV": 5.36, "bare_electron_affinity_eV": 3.22}, "film": {"formula": "Si3Ge", "space_group": "P-4m2", "lattice_lengths_A": [3.868, 3.868, 5.496], "face": "(112)", "cells_in_the_ending": 1, "outer_planes_before_relaxing": "Si₃Ge, Si₃Ge at 2.0 Å", "on_the_relaxed_bare_face": "each element's outermost atom lies at a depth of 0.0 Å for Ge and 0.3 Å for Si", "note": "The lattice lengths are the unstrained crystal's, and the bare levels the strained film's.", "hse06_gap_eV": 0.82, "r2scan_rvv10_gap_without_spin_orbit_coupling_eV": 0.47, "spin_orbit_coupling_included": true, "bare_ionisation_energy_eV": 5.37, "bare_electron_affinity_eV": 4.55}, "fit": "1 cell of Si₃Ge(112) on 1 of Cu₃NbSe₄(110), with [1-10] along [001], in 44.7 Å² and 100 atoms; the film is strained by +2.8% and +2.5% in the plane and −1.3% along its normal", "values": {"valence_offset_eV": 0.81, "conduction_offset_eV": -0.51, "work_of_separation_J_per_m2": 1.04, "shortest_distance_across_A": 2.29, "interface_dipole_eV": 0.82, "alignment": "straddling (type I), with the lower conduction edge in Si₃Ge and the higher valence edge in Si₃Ge"}, "standard_errors": {}, "definitions": {"valence_offset_eV": "The film's valence edge less the substrate's.", "conduction_offset_eV": "The film's conduction edge less the substrate's.", "work_of_separation_J_per_m2": "The energy to part the interface into two relaxed slabs, with the film still strained.", "shortest_distance_across_A": "The shortest distance between an atom of the substrate and one of the film.", "interface_dipole_eV": "How far joining raises the film's levels against the substrate's, from where a common vacuum level puts them."}, "search": ["the learned potential PET-MAD, with D3's dispersion, relaxed 32 placings, and has a work of separation of 1.11 J/m² for this one", "Cu₃NbSe₄ ends, before relaxing and in one cell of its face, in CuSe, CuNbSe₂ at 2.0 Å (the cut goes through a plane of Cu₂Se₂, and leaves it partly filled, with CuSe)", "Si₃Ge ends, before relaxing and in one cell of its face, in Si₃Ge, Si₃Ge at 2.0 Å", "Si₃Ge's indices are on its ordered cell's axes, and its (112) is the (110) face of its parent diamond structure", "the far face of Si₃Ge, away from the interface, is capped with hydrogen, which the count of atoms includes"], "other_endings": [], "bonding": "shortest distance across 2.29 Å (Si–Cu, the film's atom first); contacts within 1.17 times their covalent radii and 0.7 Å of both atoms' shortest: Si–Cu 4.5 per nm² at 2.29–2.52 Å, Si–Se 2.2 per nm² at 2.51 Å", "structure": {"cell_A": [[5.622, 0.0, 0.0], [0.0, 7.951, 0.0], [0.0, 0.0, 61.44]], "symbols": "Se Cu Cu Nb Se Se Se Cu Cu Se Cu Nb Se Se Se Cu Cu Se Cu Nb Se Se Se Cu Cu Se Cu Nb Se Se Se Cu Cu Se Cu Nb Se Se Se Cu Cu Se Cu Nb Se Se Cu Se Si Ge Si Si Si Ge Si Si Si Ge Si Si Si Ge Si Si Si Ge Si Si Si Ge Si Si Si Ge Si Si Si Ge Si Si Si Ge Si Si Si Ge Si Si Si Ge Si Si Si Ge Si Si H H H H", "substrate_atoms": 48, "positions_from_the_learned_potential_A": [[4.3, 0.24, 6.85], [3.05, 2.12, 7.34], [0.01, 0.03, 8.86], [2.81, 7.94, 8.82], [1.38, 2.06, 8.96], [1.4, 6.0, 8.82], [4.23, 3.98, 10.83], [2.76, 5.95, 10.81], [2.85, 1.96, 10.88], [4.21, 7.91, 10.83], [0.0, 3.98, 12.83], [2.81, 3.98, 12.83], [1.4, 5.98, 12.83], [1.4, 1.98, 12.83], [4.23, 0.0, 14.8], [2.81, 1.99, 14.82], [2.81, 5.96, 14.82], [4.23, 3.98, 14.83], [0.0, 0.0, 16.8], [2.81, 0.0, 16.8], [1.4, 2.0, 16.8], [1.4, 5.95, 16.8], [4.23, 3.98, 18.78], [2.81, 5.96, 18.79], [2.81, 1.99, 18.79], [4.23, 0.0, 18.8], [0.0, 3.98, 20.78], [2.81, 3.98, 20.78], [1.4, 5.98, 20.78], [1.4, 1.98, 20.78], [4.23, 0.0, 22.76], [2.81, 1.99, 22.77], [2.81, 5.96, 22.77], [4.23, 3.98, 22.78], [0.0, 0.0, 24.76], [2.81, 0.0, 24.76], [1.4, 2.0, 24.76], [1.4, 5.95, 24.76], [4.23, 3.96, 26.69], [2.84, 5.95, 26.71], [2.8, 1.98, 26.74], [4.23, 7.95, 26.75], [0.11, 3.92, 28.54], [2.87, 3.96, 28.72], [1.43, 5.97, 28.69], [1.49, 1.98, 28.79], [2.81, 6.02, 30.65], [4.38, 4.13, 30.71], [0.01, 5.66, 53.33], [4.34, 3.64, 53.31], [4.33, 7.64, 53.3], [0.06, 1.64, 53.29], [2.86, 7.65, 51.46], [1.5, 5.63, 51.45], [1.5, 1.67, 51.43], [2.87, 3.62, 51.42], [0.06, 1.69, 49.55], [4.31, 7.62, 49.54], [4.3, 3.65, 49.53], [0.07, 5.61, 49.52], [2.88, 3.68, 47.63], [1.51, 1.66, 47.62], [1.48, 5.63, 47.62], [2.88, 7.58, 47.61], [0.07, 5.66, 45.72], [4.32, 3.63, 45.71], [4.29, 7.61, 45.71], [0.07, 1.61, 45.7], [2.88, 7.64, 43.8], [1.51, 5.61, 43.79], [1.48, 1.64, 43.8], [2.88, 3.59, 43.79], [0.07, 1.67, 41.89], [4.32, 7.59, 41.88], [4.29, 3.61, 41.88], [0.07, 5.57, 41.87], [2.88, 3.64, 39.98], [1.51, 1.62, 39.97], [1.48, 5.59, 39.97], [2.88, 7.54, 39.96], [0.07, 5.62, 38.06], [4.32, 3.6, 38.05], [4.29, 7.57, 38.05], [0.07, 1.57, 38.04], [2.9, 7.61, 36.13], [1.5, 5.6, 36.12], [1.5, 1.6, 36.15], [2.86, 3.57, 36.14], [0.16, 1.65, 34.19], [4.34, 7.64, 34.18], [4.33, 3.54, 34.29], [5.58, 5.57, 34.23], [2.82, 3.55, 32.49], [1.35, 1.62, 32.04], [1.71, 5.62, 32.74], [2.82, 7.62, 32.31], [0.83, 5.67, 54.58], [3.48, 3.61, 54.59], [3.54, 7.67, 54.57], [0.87, 1.64, 54.55]], "relaxed_positions_A": [[4.3, 0.24, 6.85], [3.05, 2.12, 7.34], [0.01, 0.03, 8.86], [2.81, 7.94, 8.82], [1.38, 2.06, 8.96], [1.4, 6.0, 8.82], [4.23, 3.98, 10.83], [2.76, 5.95, 10.81], [2.85, 1.96, 10.88], [4.21, 7.91, 10.83], [0.0, 3.98, 12.83], [2.81, 3.98, 12.83], [1.4, 5.98, 12.83], [1.4, 1.98, 12.83], [4.23, 0.0, 14.8], [2.81, 1.99, 14.82], [2.81, 5.96, 14.82], [4.23, 3.98, 14.83], [0.0, 0.0, 16.8], [2.81, 0.0, 16.8], [1.4, 2.0, 16.8], [1.4, 5.95, 16.8], [4.23, 3.98, 18.78], [2.81, 5.96, 18.79], [2.81, 1.99, 18.79], [4.23, 0.0, 18.8], [0.0, 3.98, 20.78], [2.81, 3.98, 20.78], [1.4, 5.98, 20.78], [1.4, 1.98, 20.78], [4.23, 0.0, 22.76], [2.81, 1.99, 22.77], [2.81, 5.96, 22.77], [4.23, 3.98, 22.78], [0.0, 0.0, 24.76], [2.81, 0.0, 24.76], [1.4, 2.0, 24.76], [1.4, 5.95, 24.76], [4.25, 3.98, 26.69], [2.84, 5.96, 26.73], [2.82, 2.0, 26.72], [4.23, 7.96, 26.75], [0.12, 3.95, 28.56], [2.88, 3.98, 28.72], [1.45, 5.99, 28.72], [1.49, 2.01, 28.74], [2.87, 6.09, 30.63], [4.34, 4.18, 30.74], [-0.01, 5.63, 53.33], [4.31, 3.61, 53.31], [4.31, 7.62, 53.3], [0.04, 1.62, 53.29], [2.83, 7.62, 51.46], [1.48, 5.6, 51.45], [1.48, 1.64, 51.43], [2.85, 3.6, 51.42], [0.04, 1.66, 49.55], [4.29, 7.59, 49.54], [4.27, 3.62, 49.53], [0.04, 5.58, 49.52], [2.86, 3.65, 47.63], [1.49, 1.63, 47.62], [1.46, 5.6, 47.62], [2.85, 7.55, 47.61], [0.04, 5.63, 45.72], [4.3, 3.61, 45.71], [4.27, 7.58, 45.71], [0.04, 1.58, 45.7], [2.86, 7.61, 43.8], [1.49, 5.59, 43.79], [1.46, 1.61, 43.79], [2.85, 3.56, 43.78], [0.04, 1.64, 41.89], [4.3, 7.56, 41.88], [4.27, 3.59, 41.88], [0.04, 5.54, 41.87], [2.86, 3.62, 39.98], [1.49, 1.59, 39.97], [1.46, 5.57, 39.97], [2.85, 7.52, 39.96], [0.04, 5.59, 38.06], [4.3, 3.57, 38.05], [4.27, 7.54, 38.05], [0.04, 1.54, 38.04], [2.88, 7.59, 36.13], [1.5, 5.57, 36.11], [1.46, 1.57, 36.15], [2.83, 3.53, 36.15], [0.16, 1.61, 34.18], [4.31, 7.61, 34.18], [4.3, 3.48, 34.3], [5.52, 5.52, 34.22], [2.73, 3.47, 32.53], [1.24, 1.59, 32.0], [1.74, 5.63, 32.84], [2.77, 7.64, 32.32], [0.8, 5.64, 54.58], [3.46, 3.59, 54.59], [3.51, 7.65, 54.57], [0.85, 1.61, 54.55]], "largest_force_eV_per_A": 0.034}, "notes_on_the_results": {"warnings": ["Cu₃NbSe₄'s bare levels, and so the dipole, are those of its partly filled plane, and may be far from a real surface's. So may the line-up, where the crystals hardly bond."]}, "run_times": ["structure search with the learned potential PET-MAD and D3 (100 atoms): 335 s on 16 vCPUs (AMD EPYC).", "r²SCAN+rVV10 potentials and edges of a bulk crystal in our DFT code, 2 runs (4 to 8 atoms): 4 to 6 s each on 16 vCPUs (AMD EPYC).", "HSE06 band edges of a bulk crystal in our DFT code, 2 runs (4 to 8 atoms): 7 to 23 s each on 16 vCPUs (AMD EPYC).", "r²SCAN+rVV10 relaxation of a slab in our DFT code, 3 runs (48 to 100 atoms): 92 to 387 s each on 16 vCPUs (Intel Xeon).", "r²SCAN+rVV10 single point of a slab in our DFT code, 3 runs (48 to 100 atoms): 35 to 255 s each on 16 vCPUs (AMD EPYC, Intel Xeon)."]}